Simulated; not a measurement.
{"formula": "Ba2NpS6", "space_group": "P4_2/nmc", "property": "Bader charges", "method": {"name": "r²SCAN+rVV10, with Bader's analysis of the density", "program": "our DFT code", "known_error": "In our tests on over 100 crystals, our DFT code's and VASP's mean charges of an element differed by 0.01 e in the median, and by about 0.3 e at most, in perchlorates, where our DFT code's match a calculation with all the electrons."}, "notes": ["Sites are numbered by element in the order of the structure's list, and are given only where an element's atoms differ by 0.05 e or more.", "A Bader charge is not an oxidation state: in a salt it's usually smaller, and in an alloy it also counts how the atoms share the space.", "Our own script averages the atoms' charges, and gives any maximum of the density on a bond between two like atoms of a non-metal or metalloid to those atoms.", "The values leave out spin–orbit coupling.", "The remaining notes are on the crystal's structure and ground state.", "A partly filled 5f shell has several states in r²SCAN, and a calculation can end in one that is up to 0.1 eV per atom above the lowest, with another gap and another ranking of the magnetic orders.", "The ground state's moments on neptunium are the spins alone, without the orbital moments that spin–orbit coupling brings. The real moments on neptunium, and their order, may be quite different, or they may vanish.", "r²SCAN puts the filled 5f levels of neptunium too high and the empty ones too low, so the real gap may be much wider than r²SCAN's.", "r²SCAN+rVV10 can choose the wrong magnetic order, or give one to a crystal that really has none."], "caution": "The crystal's structure or ground state is in some doubt; see the notes after the results.", "structure": {"origin_choice": 2, "cell": {"a": 5.427, "c": 15.737}, "sites": [["Ba", "4c", 0.75, 0.25, 0.116], ["Np", "2a", 0.75, 0.25, 0.75], ["S", "4d", 0.25, 0.25, 0.2275], ["S", "8g", 0.25, 0.559, 0.4163]], "relaxed_in": "r²SCAN+rVV10", "starting_structure": "a guess, made by putting other elements into another crystal's structure, and relaxing or resizing it with learned potentials"}, "values": {"mean_charges_e": {"Ba": 1.5, "Np": 2.01, "S": -0.84}, "charges_of_unlike_sites_e": {"S1": -1.21, "S2": -0.65}, "mean_basin_volumes_Å3": {"Ba": 26.0, "Np": 18.1, "S": 26.9}}, "ground_state": {"method": "r²SCAN+rVV10", "program": "our DFT code", "energy_above_hull_meV_per_atom": 0, "magnetic_order": "ferromagnetic", "kind_of_order_is_decided_in_this_method": false}, "notes_on_the_results": {"notes": ["The remaining notes are on the crystal's structure and ground state.", "The magnetic order is undecided, since the lowest states are too close to rank with confidence."]}, "run_times": {"this_property": ["Our DFT code, r²SCAN+rVV10 single point with Bader charges (18 atoms, 100 k-points, spin-polarised): 59 s on 16 vCPUs (Intel Xeon)."]}}